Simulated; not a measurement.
{"formula": "Tl2AuAsS4", "space_group": "P2_1/m", "property": "Bader charges", "method": {"name": "r²SCAN+rVV10, with Bader's analysis of the density", "program": "our DFT code", "known_error": "In our tests on over 100 crystals, our DFT code's and VASP's mean charges of an element differed by 0.01 e in the median, and by about 0.3 e at most, in perchlorates, where our DFT code's match a calculation with all the electrons."}, "notes": ["Sites are numbered by element in the order of the structure's list, and are given only where an element's atoms differ by 0.05 e or more.", "A Bader charge is not an oxidation state: in a salt it's usually smaller, and in an alloy it also counts how the atoms share the space.", "Our own script averages the atoms' charges, and gives any maximum of the density on a bond between two like atoms of a non-metal or metalloid to those atoms.", "The values leave out spin–orbit coupling.", "The remaining notes are on the crystal's structure and ground state.", "Without spin–orbit coupling, a narrow gap in r²SCAN+rVV10 of a compound of Sb, Te, Hg or Tl can be too wide as well as too narrow."], "structure": {"cell": {"a": 6.471, "b": 6.795, "c": 9.219, "beta": 93.38}, "sites": [["Tl", "2e", 0.2038, 0.25, 0.4588], ["Tl", "2e", 0.5722, 0.25, 0.8508], ["Au", "2a", 0, 0, 0], ["As", "2e", 0.7048, 0.25, 0.2751], ["S", "2e", 0.4099, 0.25, 0.1531], ["S", "2e", 0.6882, 0.25, 0.5064], ["S", "4f", 0.1186, 0.0193, 0.7702]], "relaxed_in": "r²SCAN+rVV10", "starting_structure": "a guess, made by putting other elements into another crystal's structure, and relaxing or resizing it with learned potentials"}, "values": {"mean_charges_e": {"Tl": 0.66, "Au": 0.11, "As": 1.14, "S": -0.64}, "charges_of_unlike_sites_e": {"S1": -0.71, "S2": -0.74, "S3": -0.56}, "mean_basin_volumes_Å3": {"Tl": 29.1, "Au": 24.9, "As": 14.0, "S": 26.3}}, "ground_state": {"method": "r²SCAN+rVV10", "program": "our DFT code", "energy_above_hull_meV_per_atom": 3, "magnetic_order": "none"}, "run_times": {"this_property": ["Our DFT code, r²SCAN+rVV10 single point with Bader charges (16 atoms, 96 k-points): 22 s on 16 vCPUs (Intel Xeon)."]}}